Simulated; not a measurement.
{"formula": "CaPtAl9", "space_group": "P6_3/mmc", "property": "Bader charges", "method": {"name": "r²SCAN, with Bader's analysis of the density", "program": "our DFT code", "known_error": "In our tests on over 100 crystals, our DFT code's and VASP's mean charges of an element differed by 0.01 e in the median, and by about 0.3 e at most, in perchlorates, where our DFT code's match a calculation with all the electrons."}, "notes": ["Sites are numbered by element in the order of the structure's list, and are given only where an element's atoms differ by 0.05 e or more.", "A Bader charge is not an oxidation state: in a salt it's usually smaller, and in an alloy it also counts how the atoms share the space.", "Our own script averages the atoms' charges, and gives any maximum of the density on a bond between two like atoms of a non-metal or metalloid to those atoms.", "Electrons between the atoms, as in an electride, count as an atom's unless the density has a maximum there.", "The values leave out spin–orbit coupling."], "values": {"mean_charges_e": {"Ca": 1.38, "Pt": -4.78, "Al": 0.38}, "charges_of_unlike_sites_e": {"Al1": 0.5, "Al2": 0.32}, "mean_basin_volumes_Å3": {"Ca": 15.5, "Pt": 37.9, "Al": 16.6}}, "structure": {"cell": {"a": 7.586, "c": 8.123}, "sites": [["Ca", "2b", 0, 0, 0.25], ["Pt", "2c", "1/3", "2/3", 0.25], ["Al", "6h", 0.5284, 0.0568, 0.25], ["Al", "12k", 0.2067, 0.4134, 0.0094]], "relaxed_in": "r²SCAN", "starting_structure": "a guess, made by putting other elements into another crystal's structure, and relaxing or resizing it with learned potentials"}, "ground_state": {"method": "r²SCAN", "program": "our DFT code", "energy_above_hull_meV_per_atom": 49, "magnetic_order": "none"}, "run_times": {"this_property": ["Our DFT code, r²SCAN single point with Bader charges (22 atoms, 294 k-points): 21 s on 16 vCPUs (AMD EPYC)."]}}